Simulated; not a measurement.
{"property": "nucleation of a metal on a surface: a small cluster, flat against heaped", "metal": "Ir", "atoms": 6, "substrate": "bare wurtzite ZnO(10-10)", "series": ["Ir clusters on bare wurtzite ZnO(10-10), by the number of atoms", "Clusters of 6 atoms on bare wurtzite ZnO(10-10), by the metal", "Clusters of 6 Ir atoms, by the substrate"], "slab": "The slab was cut from the bulk crystal, with 4 bilayers, of which the lowest 2 are held. Its back is bare and relaxed. Its cell has 128 atoms.", "method": "Plane-wave PAW DFT, with a dipole correction, a 2×2 k-mesh shifted off Γ and 0.03 eV of Gaussian smearing, from which the energies are extrapolated to none. r²SCAN+rVV10 (cutoff 570 eV) chose the structures. PBEsol (510 eV) and rev-vdW-DF2 (510 eV) relaxed those again wherever they give a value, with no wider search. All are on r²SCAN+rVV10's lattice. HSE06+D3(BJ) (510 eV) gives single points on r²SCAN+rVV10's structures. In the DFT code each final energy had a search for lower electronic states with collinear spins, which doesn't try every magnetic order. There is no spin–orbit, zero-point or thermal term, and no vibrations were calculated. The free atom is in each method's lowest state, which needn't be the real atom's.", "search": "The learned potentials PET-MAD-S v1.6.0 and PET-OMat-S v1.0.0 (with D3) and a third one relaxed 490 random, grown and altered starts, and any that split or came within 4.3 Å of its periodic image was dropped. r²SCAN+rVV10 at 450 eV on a 1×1 k-mesh shifted off Γ began to relax 25 of their low structures, and went on with 6, of which 3 had the full settings. A potential also chose some of the relaxations' steps, but every structure here ends on DFT's own forces (at most 0.06 eV/Å, or 0.08 in the other relaxed methods).", "definitions": "A cluster is heaped if an atom sits on top of others, or stands over 1.2 Å above one and clearly further from the slab, so an upright one counts. Any other is called flat, and can be tilted, puckered or even three-dimensional. Either may be a saddle. One under which a bond of the slab has parted counts apart, as reacted. Reactions, alloying and defects weren't searched for. But for their difference, the energies are of the lower of flat and heaped, and a positive binding is a gain.", "known_errors": "This method missed our own marks against measurements. In r²SCAN+rVV10, dimers' binding on metals had a median error of 47% (0.09 eV; always guessing the measured median gives 34%), too strong in 6 of 14, with the right sign in 10 of 11 changes over 0.1 eV. Lone atoms' binding, nearly all on metals, had a median error of 26% (0.53 eV; always guessing the measured median gives 15%), too strong in 21 of 26, with the right sign in 48 of 62 changes over 0.1 eV. Whether the flat cluster of six is the lower gave the observed wetting in 50 of 59 pairs, and wrongly said 'wets' in 9 and 'does not wet' in 0, while guessing that metals alone are wetted gets 50. No nitride, silica or passivated face was among these. A search of twice the effort from another seed, on 25 random pairs of this sort, ended over 0.1 eV lower for 8 of 129 structures and as much higher for 1 (by at most 1.2 eV, or 11% of that one's binding against free atoms). It found 6 forms that the first hadn't, and missed 3. With a denser mesh (and a metal one layer thicker) or a wider sheet, the binding per atom of 12 clusters of four against free atoms moved by at most 0.09 eV (2%). Heaped less flat moved by at most 0.11 eV (10% of its mean size), but for one case whose new search missed the lowest heap, by 2.0 eV.", "doubts": ["Some of these results are doubtful; see the notes after them."], "note": "Its flat form's atoms differ in height by 1.2 Å, so that form isn't a level layer.", "energies_eV": {"heaped less flat, for the whole cluster (positive if flat is lower)": {"r²SCAN+rVV10": 0.06, "PBEsol": -0.18, "rev-vdW-DF2": 0.04, "HSE06+D3(BJ)": 0.03}, "binding per atom, against lone adatoms": {"r²SCAN+rVV10": 2.36, "PBEsol": 2.78, "rev-vdW-DF2": 2.51, "HSE06+D3(BJ)": 2.07}, "binding of the last atom, against a lone adatom": {"r²SCAN+rVV10": 2.94, "PBEsol": 3.63, "rev-vdW-DF2": 3.27}, "energy per atom over the bulk metal": {"r²SCAN+rVV10": 2.46, "PBEsol": 2.52, "rev-vdW-DF2": 2.33}, "binding per atom, against free atoms": {"r²SCAN+rVV10": 5.12, "PBEsol": 5.86, "rev-vdW-DF2": 5.38, "HSE06+D3(BJ)": 4.57}, "binding against two clusters, of 4 and 2 atoms": {"r²SCAN+rVV10": 3.28, "PBEsol": 4.33, "rev-vdW-DF2": 3.82, "HSE06+D3(BJ)": 2.71}, "binding against two clusters, of 3 and 3 atoms": {"r²SCAN+rVV10": 3.09, "rev-vdW-DF2": 3.87}}, "agreement_on_the_sign": {"heaped less flat, for the whole cluster (positive if flat is lower)": "the methods disagree", "binding per atom, against lone adatoms": "all 4 methods agree"}, "reacted_over_the_lowest_intact_in_r²SCAN+rVV10_eV": -1.59, "structures_in_r²SCAN+rVV10": {"surface_cell_ang": [[12.9, 0.0], [0.0, 10.39]], "flat": {"shape": "planar", "raised_atoms": 0, "distances_between_neighbours_ang": [2.3, 2.32, 2.33, 2.35, 2.36, 2.43, 2.45], "each_atom's_nearest_in_the_slab_ang": ["Zn 2.51", "O 2.00", "O 2.03", "O 2.00", "Zn 2.58", "Zn 2.56"], "heights_over_the_clean_slab's_highest_atom_but_H_ang": [2.37, 1.64, 1.5, 1.62, 2.68, 2.65], "largest_move_of_a_slab_atom_but_H_ang": 0.62, "bader_charge_e": 0.07, "atoms'_Hirshfeld_moments_muB": [0.2, -0.7, -0.3, 0.3, 0.8, -0.4], "moment_of_the_cell_muB": 0.0, "highest_filled_and_lowest_empty_level_on_the_mesh_from_the_vacuum_eV": [-5.05, -4.37], "binding_within_the_cluster_lifted_off_and_frozen_eV": 22.75, "binding_of_that_frozen_cluster_to_the_slab_eV": 7.98, "distance_to_its_periodic_image_ang": 8.0, "atoms_from_its_middle_ang": ["Ir 0.01 1.10 0.29", "Ir 2.42 -1.09 -0.44", "Ir -0.01 -1.04 -0.58", "Ir -2.46 -1.02 -0.46", "Ir -2.32 1.05 0.60", "Ir 2.35 1.00 0.58"], "nearest_slab_atoms_ang": ["O 3.23 -2.00 -2.02", "O -3.26 -1.99 -2.02", "O -0.02 -2.01 -2.36", "Zn 0.00 1.55 -2.18", "Zn 3.08 1.49 -1.82", "Zn -3.09 1.46 -1.83", "Zn -1.67 -1.09 -3.06", "Zn 1.63 -1.09 -3.05", "O -1.62 0.83 -3.10", "O 1.62 0.83 -3.08"]}, "heaped": {"shape": "three-dimensional", "raised_atoms": 2, "distances_between_neighbours_ang": [2.34, 2.4, 2.4, 2.41, 2.41, 2.41, 2.43, 2.56, 2.56], "each_atom's_nearest_in_the_slab_ang": ["O 2.14", "O 2.14", "O 2.15, Zn 2.45", "O 2.15, Zn 2.45", "Zn 4.22", "Zn 4.22"], "heights_over_the_clean_slab's_highest_atom_but_H_ang": [1.72, 1.72, 1.94, 1.94, 3.86, 3.86], "largest_move_of_a_slab_atom_but_H_ang": 0.3, "bader_charge_e": 0.53, "atoms'_Hirshfeld_moments_muB": [0.9, 0.9, 0.9, 0.9, 0.6, 0.6], "moment_of_the_cell_muB": 5.8, "highest_filled_and_lowest_empty_level_on_the_mesh_from_the_vacuum_eV": [-4.07, -4.01], "binding_within_the_cluster_lifted_off_and_frozen_eV": 23.64, "binding_of_that_frozen_cluster_to_the_slab_eV": 7.03, "distance_to_its_periodic_image_ang": 7.8, "atoms_from_its_middle_ang": ["Ir 1.21 -1.22 -0.79", "Ir -1.21 -1.22 -0.78", "Ir 1.21 1.33 -0.57", "Ir -1.21 1.33 -0.57", "Ir -1.17 -0.11 1.35", "Ir 1.17 -0.11 1.35"], "nearest_slab_atoms_ang": ["O 1.59 -2.59 -2.38", "O -1.59 -2.59 -2.38", "O -1.58 2.44 -2.37", "O 1.58 2.44 -2.37", "Zn -1.60 0.41 -2.81", "Zn 1.60 0.41 -2.81", "Zn 0.00 -2.02 -3.46"]}, "reacted": {"shape": "three-dimensional", "distances_between_neighbours_ang": [2.35, 2.36, 2.36, 2.37, 2.37, 2.39, 2.39], "each_atom's_nearest_in_the_slab_ang": ["O 2.05", "O 2.05", "Zn 3.01", "Zn 3.01", "O 1.98", "O 1.98"], "heights_over_the_clean_slab's_highest_atom_but_H_ang": [1.62, 1.62, 3.02, 3.02, 1.53, 1.53], "slab_bonds_parted": {"O–Zn": 2}, "largest_move_of_a_slab_atom_but_H_ang": 1.06, "bader_charge_e": 0.18, "atoms'_Hirshfeld_moments_muB": [0.1, 0.1, 0.8, 0.8, 0.1, 0.1], "moment_of_the_cell_muB": 2.0, "highest_filled_and_lowest_empty_level_on_the_mesh_from_the_vacuum_eV": [-4.66, -4.5], "distance_to_its_periodic_image_ang": 6.6, "atoms_from_its_middle_ang": ["Ir 1.18 -1.90 -0.44", "Ir -1.18 -1.90 -0.44", "Ir 1.17 0.01 0.96", "Ir -1.18 0.01 0.96", "Ir -1.18 1.89 -0.53", "Ir 1.18 1.89 -0.52"], "nearest_slab_atoms_ang": ["O -1.76 3.36 -1.71", "O 1.76 3.36 -1.71", "O -1.69 -3.17 -1.96", "O 1.69 -3.17 -1.96", "Zn -1.52 0.01 -2.02", "Zn 1.52 0.01 -2.02", "Zn 0.00 -2.44 -2.93", "Zn 0.00 3.00 -2.83", "Zn 3.23 -2.32 -2.91", "Zn -3.23 -2.32 -2.91", "O 0.00 -0.46 -3.19", "Zn -3.32 3.00 -2.90", "Zn 3.32 3.00 -2.90"]}}, "states_in_HSE06+D3(BJ)": {"flat": {"moment_of_the_cell_muB": 2.0, "highest_filled_and_lowest_empty_level_on_the_mesh_from_the_vacuum_eV": [-5.44, -4.05]}, "heaped": {"moment_of_the_cell_muB": 6.0, "highest_filled_and_lowest_empty_level_on_the_mesh_from_the_vacuum_eV": [-3.76, -3.58]}, "clean slab": {"band_edges_from_the_vacuum_on_a_2x2_mesh_through_Gamma_eV": [-6.7, -4.17]}, "D3's_part_of_heaped_less_flat_which_can_jump_with_coordination_eV": 0.2}, "lone_adatom": {"binding_against_the_free_atom_eV": {"r²SCAN+rVV10": 2.76, "PBEsol": 3.07, "rev-vdW-DF2": 2.87, "HSE06+D3(BJ)": 2.5}, "in_r²SCAN+rVV10": {"each_atom's_nearest_in_the_slab_ang": ["O 1.88"], "heights_over_the_clean_slab's_highest_atom_but_H_ang": [1.48], "largest_move_of_a_slab_atom_but_H_ang": 0.54, "bader_charge_e": 0.03, "atoms'_Hirshfeld_moments_muB": [0.9], "moment_of_the_cell_muB": 1.0, "highest_filled_and_lowest_empty_level_on_the_mesh_from_the_vacuum_eV": [-5.34, -4.05]}}, "free_atom's_unpaired_electrons": {"r²SCAN+rVV10": 3.0, "PBEsol": 3.0, "rev-vdW-DF2": 3.0, "HSE06+D3(BJ)": 3.0}, "bulk_metal_cohesive_energy_eV": {"r²SCAN+rVV10": 7.58, "PBEsol": 8.38, "rev-vdW-DF2": 7.71}, "clean_slab_in_r²SCAN+rVV10": {"band_edges_from_the_vacuum_on_a_2x2_mesh_through_Gamma_eV": [-5.91, -4.65]}, "other_runs": "Those of the lone adatom, the clean slab and the other references are in this pair's record of two atoms, and each smaller cluster's in its own.", "notes_on_the_results": {"doubts": ["With 5 and 6 Ir a learned potential gave a lower structure that came too near its periodic image, such as an endless chain, so a larger cell may hold a lower and longer shape.", "With 1, 2, 3, 4, 5 and 6 Ir a reacted structure lies lower in r²SCAN+rVV10, so the intact ones that the energies use are only metastable.", "The program questioned the state or energy of the flat cluster in HSE06+D3(BJ) (uncompensated_moments) and the heaped cluster in HSE06+D3(BJ) (gap_may_close, unconfirmed_state)."]}, "run_times": ["relaxations with a learned potential, and not DFT, 5 runs (134 atoms): 2 to 29 s each on one shared H100.", "search for a cluster's structures on the learned potential PET-MAD-S v1.6.0 (134 atoms): 564 s on 8 vCPUs (AMD EPYC).", "search for a cluster's structures on the learned potential PET-OMat-S v1.0.0 (134 atoms): 526 s on 8 vCPUs (AMD EPYC).", "r²SCAN+rVV10 points of a first look at a cluster, in the DFT code, 11 runs (134 atoms): 247 to 488 s each on 8 vCPUs (AMD EPYC, Intel Xeon).", "r²SCAN+rVV10 points of a first look at a cluster (first steps chosen on PET-MAD-S v1.6.0, corrected to them), in the DFT code, 8 runs (134 atoms): 291 to 583 s each on 8 vCPUs (AMD EPYC, Intel Xeon).", "r²SCAN+rVV10 points of a first look at a cluster (first steps chosen on PET-OMat-S v1.0.0, corrected to them), in the DFT code, 6 runs (134 atoms): 257 to 550 s each on 8 vCPUs (AMD EPYC).", "r²SCAN+rVV10 points that relax a cluster, in the DFT code, 2 runs (134 atoms): 462 to 815 s each on 8 vCPUs (Intel Xeon).", "r²SCAN+rVV10 points that relax a cluster (first steps chosen on PET-MAD-S v1.6.0, corrected to them), in the DFT code, 4 runs (134 atoms): 242 to 1,011 s each on 8 vCPUs (AMD EPYC, Intel Xeon).", "r²SCAN+rVV10 points that relax a cluster, with the search for lower states, in the DFT code, 2 runs (134 atoms): 815 to 3,076 s each on 16 vCPUs (AMD EPYC).", "r²SCAN+rVV10 points that relax a cluster, with the search for lower states (first steps chosen on PET-MAD-S v1.6.0, corrected to them), in the DFT code (134 atoms): 968 s on 16 vCPUs (AMD EPYC).", "PBEsol points that relax a cluster, with the search for lower states, in the DFT code, 2 runs (134 atoms): 657 to 1,844 s each on 16 vCPUs (AMD EPYC, Intel Xeon).", "rev-vdW-DF2 points that relax a cluster, with the search for lower states, in the DFT code, 2 runs (134 atoms): 597 to 2,054 s each on 16 vCPUs (AMD EPYC).", "HSE06+D3(BJ) single point of a cluster on its slab, with the search for lower states, in the DFT code, 2 runs (134 atoms): 5,876 to 12,127 s each on 32 vCPUs (AMD EPYC, Intel Xeon).", "r²SCAN+rVV10 single points of a cluster lifted off its slab, with the search for lower states, in the DFT code, 2 runs (6 atoms): 825 to 926 s each on 8 vCPUs (Intel Xeon)."]}